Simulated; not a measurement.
{"series": "Rh clusters on bare α-Al₂O₃(0001)", "what_changes": "the number of atoms", "about": "These values are gathered from the members' own records, and the series may have further members that aren't given here. A pair of members is compared in the methods that have both. The methods disagree on it if two put it in opposite orders, each by more than any stated margin, and it's otherwise too close to tell if one is within that margin. Signs are counted likewise. A percentage is null where the mean size is within the margin. Agreement between methods doesn't show that they're right.", "quantities": [{"quantity": "binding of the last atom, against a lone adatom, in eV", "methods_and_checks": ["Slab DFT in our DFT code, on the lowest flat and heaped clusters that a search with learned potentials and DFT found. Each semilocal method relaxed those, and any hybrid's or VASP's values are single points. A positive binding is a gain. One that breaks or much stretches a bond of the slab counts as reacted, and is used only where no other was found, or where most clusters react. A cluster is heaped if an atom sits on top of others, or stands over 1.2 Å above one and clearly further from the slab, so an upright one counts. Any other is called flat, and can be tilted, puckered or even three-dimensional. Either may be a saddle. This method missed our own marks against measurements. In r²SCAN+rVV10, dimers' binding on metals had a median error of 47% (0.09 eV; always guessing the measured median gives 34%), too strong in 6 of 14, with the right sign in 10 of 11 changes over 0.1 eV. Lone atoms' binding, nearly all on metals, had a median error of 26% (0.53 eV; always guessing the measured median gives 15%), too strong in 21 of 26, with the right sign in 48 of 62 changes over 0.1 eV. Whether the flat cluster of six is the lower gave the observed wetting in 50 of 59 pairs, and wrongly said 'wets' in 9 and 'does not wet' in 0, while guessing that metals alone are wetted gets 50. No nitride, silica or passivated face was among these. The search can miss a form's lowest cluster, and the slab, its mesh or a sheet's cell can be too small. A search of twice the effort from another seed, on 25 random pairs whose surface mostly stays intact, ended over 0.1 eV lower for 8 of 129 structures and as much higher for 1 (by at most 1.2 eV, or 11% of that one's binding against free atoms). It found 6 forms that the first hadn't, and missed 3. With a denser mesh (and a metal one layer thicker) or a wider sheet, the binding per atom of 12 clusters of four against free atoms moved by at most 0.09 eV (2%). Heaped less flat moved by at most 0.11 eV (10% of its mean size), but for one case whose new search missed the lowest heap, by 2.0 eV."], "members": [{"member": "2 atoms", "note": "Its flat form's atoms differ in height by 1.3 Å, so that form isn't a level layer.", "r²SCAN+rVV10": 1.39, "PBEsol": 1.61, "rev-vdW-DF2": 1.41, "HSE06+D3(BJ)": 1.1}, {"member": "3 atoms", "note": "Its flat form's atoms differ in height by 1.3 Å, so that form isn't a level layer.", "r²SCAN+rVV10": 1.77, "PBEsol": 2.13, "rev-vdW-DF2": 1.87}, {"member": "4 atoms", "note": "Its flat form's atoms differ in height by 1.4 Å, so that form isn't a level layer.", "r²SCAN+rVV10": 2.41, "PBEsol": 3.21, "rev-vdW-DF2": 2.86}, {"member": "5 atoms", "note": "Its flat form's atoms differ in height by 1.4 Å, so that form isn't a level layer.", "r²SCAN+rVV10": 2.14, "PBEsol": 2.41, "rev-vdW-DF2": 2.18}, {"member": "6 atoms", "note": "Its flat form's atoms differ in height by 1.5 Å, so that form isn't a level layer. Its own record lists doubts.", "r²SCAN+rVV10": 2.2, "PBEsol": 2.59, "rev-vdW-DF2": 2.24}], "agreement": {"margin": 0.05, "all methods": {"on_each_member's_sign": {"agree": 5, "disagree": 0}, "on_each_pair's_order": {"agree": 10, "disagree": 0}}, "PBEsol against r²SCAN+rVV10": {"on_each_member's_sign": {"agree": 5, "disagree": 0}, "on_each_pair's_order": {"agree": 10, "disagree": 0}, "mean_difference": 0.408, "mean_absolute_difference_as_percent_of_the_mean_size": 20.6, "mean_absolute_difference_in_changes_between_members_as_percent_of_their_mean_size": 51.8}, "rev-vdW-DF2 against r²SCAN+rVV10": {"on_each_member's_sign": {"agree": 5, "disagree": 0}, "on_each_pair's_order": {"agree": 10, "disagree": 0}, "mean_difference": 0.13, "mean_absolute_difference_as_percent_of_the_mean_size": 6.6, "mean_absolute_difference_in_changes_between_members_as_percent_of_their_mean_size": 37.2}}}, {"quantity": "energy per atom over the bulk metal, in eV", "methods_and_checks": ["Slab DFT in our DFT code, on the lowest flat and heaped clusters that a search with learned potentials and DFT found. Each semilocal method relaxed those, and any hybrid's or VASP's values are single points. A positive binding is a gain. One that breaks or much stretches a bond of the slab counts as reacted, and is used only where no other was found, or where most clusters react. A cluster is heaped if an atom sits on top of others, or stands over 1.2 Å above one and clearly further from the slab, so an upright one counts. Any other is called flat, and can be tilted, puckered or even three-dimensional. Either may be a saddle. This method missed our own marks against measurements. In r²SCAN+rVV10, dimers' binding on metals had a median error of 47% (0.09 eV; always guessing the measured median gives 34%), too strong in 6 of 14, with the right sign in 10 of 11 changes over 0.1 eV. Lone atoms' binding, nearly all on metals, had a median error of 26% (0.53 eV; always guessing the measured median gives 15%), too strong in 21 of 26, with the right sign in 48 of 62 changes over 0.1 eV. Whether the flat cluster of six is the lower gave the observed wetting in 50 of 59 pairs, and wrongly said 'wets' in 9 and 'does not wet' in 0, while guessing that metals alone are wetted gets 50. No nitride, silica or passivated face was among these. The search can miss a form's lowest cluster, and the slab, its mesh or a sheet's cell can be too small. A search of twice the effort from another seed, on 25 random pairs whose surface mostly stays intact, ended over 0.1 eV lower for 8 of 129 structures and as much higher for 1 (by at most 1.2 eV, or 11% of that one's binding against free atoms). It found 6 forms that the first hadn't, and missed 3. With a denser mesh (and a metal one layer thicker) or a wider sheet, the binding per atom of 12 clusters of four against free atoms moved by at most 0.09 eV (2%). Heaped less flat moved by at most 0.11 eV (10% of its mean size), but for one case whose new search missed the lowest heap, by 2.0 eV."], "members": [{"member": "2 atoms", "note": "Its flat form's atoms differ in height by 1.3 Å, so that form isn't a level layer.", "r²SCAN+rVV10": 2.98, "PBEsol": 3.4, "rev-vdW-DF2": 3.11}, {"member": "3 atoms", "note": "Its flat form's atoms differ in height by 1.3 Å, so that form isn't a level layer.", "r²SCAN+rVV10": 2.63, "PBEsol": 2.96, "rev-vdW-DF2": 2.72}, {"member": "4 atoms", "note": "Its flat form's atoms differ in height by 1.4 Å, so that form isn't a level layer.", "r²SCAN+rVV10": 2.29, "PBEsol": 2.47, "rev-vdW-DF2": 2.28}, {"member": "5 atoms", "note": "Its flat form's atoms differ in height by 1.4 Å, so that form isn't a level layer.", "r²SCAN+rVV10": 2.14, "PBEsol": 2.33, "rev-vdW-DF2": 2.15}, {"member": "6 atoms", "note": "Its flat form's atoms differ in height by 1.5 Å, so that form isn't a level layer. Its own record lists doubts.", "r²SCAN+rVV10": 2.03, "PBEsol": 2.21, "rev-vdW-DF2": 2.05}], "agreement": {"margin": 0.04, "all methods": {"on_each_member's_sign": {"agree": 5, "disagree": 0}, "on_each_pair's_order": {"agree": 10, "disagree": 0}}, "PBEsol against r²SCAN+rVV10": {"on_each_member's_sign": {"agree": 5, "disagree": 0}, "on_each_pair's_order": {"agree": 10, "disagree": 0}, "mean_difference": 0.26, "mean_absolute_difference_as_percent_of_the_mean_size": 10.8, "mean_absolute_difference_in_changes_between_members_as_percent_of_their_mean_size": 26.4}, "rev-vdW-DF2 against r²SCAN+rVV10": {"on_each_member's_sign": {"agree": 5, "disagree": 0}, "on_each_pair's_order": {"agree": 10, "disagree": 0}, "mean_difference": 0.048, "mean_absolute_difference_as_percent_of_the_mean_size": 2.2, "mean_absolute_difference_in_changes_between_members_as_percent_of_their_mean_size": 15.1}}}, {"quantity": "heaped less flat, for the whole cluster (positive if flat is lower), in eV", "methods_and_checks": ["Slab DFT in our DFT code, on the lowest flat and heaped clusters that a search with learned potentials and DFT found. Each semilocal method relaxed those, and any hybrid's or VASP's values are single points. A positive binding is a gain. One that breaks or much stretches a bond of the slab counts as reacted, and is used only where no other was found, or where most clusters react. A cluster is heaped if an atom sits on top of others, or stands over 1.2 Å above one and clearly further from the slab, so an upright one counts. Any other is called flat, and can be tilted, puckered or even three-dimensional. Either may be a saddle. This method missed our own marks against measurements. In r²SCAN+rVV10, dimers' binding on metals had a median error of 47% (0.09 eV; always guessing the measured median gives 34%), too strong in 6 of 14, with the right sign in 10 of 11 changes over 0.1 eV. Lone atoms' binding, nearly all on metals, had a median error of 26% (0.53 eV; always guessing the measured median gives 15%), too strong in 21 of 26, with the right sign in 48 of 62 changes over 0.1 eV. Whether the flat cluster of six is the lower gave the observed wetting in 50 of 59 pairs, and wrongly said 'wets' in 9 and 'does not wet' in 0, while guessing that metals alone are wetted gets 50. No nitride, silica or passivated face was among these. The search can miss a form's lowest cluster, and the slab, its mesh or a sheet's cell can be too small. A search of twice the effort from another seed, on 25 random pairs whose surface mostly stays intact, ended over 0.1 eV lower for 8 of 129 structures and as much higher for 1 (by at most 1.2 eV, or 11% of that one's binding against free atoms). It found 6 forms that the first hadn't, and missed 3. With a denser mesh (and a metal one layer thicker) or a wider sheet, the binding per atom of 12 clusters of four against free atoms moved by at most 0.09 eV (2%). Heaped less flat moved by at most 0.11 eV (10% of its mean size), but for one case whose new search missed the lowest heap, by 2.0 eV."], "members": [{"member": "3 atoms", "note": "Its flat form's atoms differ in height by 1.3 Å, so that form isn't a level layer.", "r²SCAN+rVV10": 0.34, "PBEsol": 0.04, "rev-vdW-DF2": -0.02}, {"member": "4 atoms", "note": "Its flat form's atoms differ in height by 1.4 Å, so that form isn't a level layer.", "r²SCAN+rVV10": 0.32, "PBEsol": 0.61, "rev-vdW-DF2": 0.51, "HSE06+D3(BJ)": 0.32}, {"member": "5 atoms", "note": "Its flat form's atoms differ in height by 1.4 Å, so that form isn't a level layer.", "r²SCAN+rVV10": 0.37, "PBEsol": 0.26, "rev-vdW-DF2": 0.23}, {"member": "6 atoms", "note": "Its flat form's atoms differ in height by 1.5 Å, so that form isn't a level layer. Its own record lists doubts.", "r²SCAN+rVV10": 0.35, "PBEsol": 0.26, "rev-vdW-DF2": 0.2, "HSE06+D3(BJ)": 0.5}], "agreement": {"margin": 0.05, "all methods": {"on_each_member's_sign": {"agree": 3, "disagree": 0, "too_close_to_tell": 1}, "on_each_pair's_order": {"agree": 0, "disagree": 1, "too_close_to_tell": 5}}, "PBEsol against r²SCAN+rVV10": {"on_each_member's_sign": {"agree": 3, "disagree": 0, "too_close_to_tell": 1}, "on_each_pair's_order": {"agree": 0, "disagree": 0, "too_close_to_tell": 6}, "mean_difference": -0.0525, "mean_absolute_difference_as_percent_of_the_mean_size": 57.2, "mean_absolute_difference_in_changes_between_members_as_percent_of_their_mean_size": null}, "rev-vdW-DF2 against r²SCAN+rVV10": {"on_each_member's_sign": {"agree": 3, "disagree": 0, "too_close_to_tell": 1}, "on_each_pair's_order": {"agree": 0, "disagree": 0, "too_close_to_tell": 6}, "mean_difference": -0.115, "mean_absolute_difference_as_percent_of_the_mean_size": 60.9, "mean_absolute_difference_in_changes_between_members_as_percent_of_their_mean_size": null}, "HSE06+D3(BJ) against r²SCAN+rVV10": {"on_each_member's_sign": {"agree": 2, "disagree": 0}, "on_each_pair's_order": {"agree": 0, "disagree": 0, "too_close_to_tell": 1}, "mean_difference": 0.075, "mean_absolute_difference_as_percent_of_the_mean_size": 22.4, "mean_absolute_difference_in_changes_between_members_as_percent_of_their_mean_size": null}}}]}